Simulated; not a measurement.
{"series": "Wet etching by F⁻, with 3 further water molecules: Si(OH)₃ bound to a precursor's leftover group", "what_changes": "the group that leaves", "about": "These values are gathered from the members' own records, and the series may have further members that aren't given here. A pair of members is compared in the methods that have both. The methods disagree on it if two put it in opposite orders, each by more than any stated margin, and it's otherwise too close to tell if one is within that margin. Signs are counted likewise. A percentage is null where the mean size is within the margin. Agreement between methods doesn't show that they're right.", "quantities": [{"quantity": "the free-energy barrier at 25 °C, in kJ/mol, as the largest rise from the separate reactants, their complex or an intermediate", "methods_and_checks": ["Each cluster is a free molecule, whose name gives the bond that breaks after a dash, or as atoms 1 and 2 of its SMILES, and one step's rate isn't a film's etch rate. The functionals' values are def2-TZVPD single points by PySCF 2.15.1, in SMD water unless another continuum is named, on B3LYP-D4's structures, which a learned potential proposed, and with B3LYP-D4's vibrations. Any CCSD(T) is Psi4 1.11's DLPNO, with MP2's correction to the basis limit and ωB97M-V's solvation. The separate reactants are the cluster alone, and the etchant with its waters, each at 1 mol/L but for water, which is pure. Every method's barrier is along the path whose top is the lowest found by ωB97M-V, though it may start from a minimum beside that path, and every method's highest free energy is on that same path, which needn't be the lowest by the other methods. These calculations missed their check against measurements. ωB97M-V's barriers are 13 kJ/mol (17%) off on average for molecules in water, and order 49 of 53 clearly different pairs rightly, but its differences are about as far off as the measured ones are large. Against films' etch rates it's 27 kJ/mol (30%) off for Si, Ge and their compounds, and 44 (54%) too low for metals' oxides. It orders only 24 of 35 clear pairs of films rightly, and wrongly makes nitride faster than silica in dilute HF, and Ge slower than Si in H₂O₂."], "members": [{"member": "Si(OH)₃–OH", "note": "Associative.", "ωB97M-V": 75.6, "PBE0-D3(BJ)": 72.2, "r²SCAN-D4": 61.9, "LC-ωPBE-D3(BJ)": 82.8, "CCSD(T)": 78.6, "ωB97M-V in C-PCM": 66.3}, {"member": "Si(OH)₃–OCH₃", "note": "Associative.", "ωB97M-V": 71.6, "PBE0-D3(BJ)": 68.5, "r²SCAN-D4": 58.3, "LC-ωPBE-D3(BJ)": 78.9, "CCSD(T)": 74.8, "ωB97M-V in C-PCM": 62.9}, {"member": "Si(OH)₃–OC₂H₅", "note": "Associative.", "ωB97M-V": 74.6, "PBE0-D3(BJ)": 72.5, "r²SCAN-D4": 62.4, "LC-ωPBE-D3(BJ)": 82.8, "CCSD(T)": 77.8, "ωB97M-V in C-PCM": 66.4}, {"member": "Si(OH)₃–OC(O)CH₃", "note": "Associative.", "ωB97M-V": 26.3, "PBE0-D3(BJ)": 32.2, "r²SCAN-D4": 25.7, "LC-ωPBE-D3(BJ)": 35.7, "CCSD(T)": 31.0, "ωB97M-V in C-PCM": 24.2}], "agreement": {"margin": 4.0, "all methods": {"on_each_member's_sign": {"agree": 4, "disagree": 0}, "on_each_pair's_order": {"agree": 3, "disagree": 0, "too_close_to_tell": 3}}, "PBE0-D3(BJ) against ωB97M-V": {"on_each_member's_sign": {"agree": 4, "disagree": 0}, "on_each_pair's_order": {"agree": 3, "disagree": 0, "too_close_to_tell": 3}, "mean_difference": -0.675, "mean_absolute_difference_as_percent_of_the_mean_size": 5.8, "mean_absolute_difference_in_changes_between_members_as_percent_of_their_mean_size": 19.2}, "r²SCAN-D4 against ωB97M-V": {"on_each_member's_sign": {"agree": 4, "disagree": 0}, "on_each_pair's_order": {"agree": 3, "disagree": 0, "too_close_to_tell": 3}, "mean_difference": -9.95, "mean_absolute_difference_as_percent_of_the_mean_size": 16.0, "mean_absolute_difference_in_changes_between_members_as_percent_of_their_mean_size": 26.8}, "LC-ωPBE-D3(BJ) against ωB97M-V": {"on_each_member's_sign": {"agree": 4, "disagree": 0}, "on_each_pair's_order": {"agree": 3, "disagree": 0, "too_close_to_tell": 3}, "mean_difference": 8.03, "mean_absolute_difference_as_percent_of_the_mean_size": 12.9, "mean_absolute_difference_in_changes_between_members_as_percent_of_their_mean_size": 5.0}, "CCSD(T) against ωB97M-V": {"on_each_member's_sign": {"agree": 4, "disagree": 0}, "on_each_pair's_order": {"agree": 3, "disagree": 0, "too_close_to_tell": 3}, "mean_difference": 3.53, "mean_absolute_difference_as_percent_of_the_mean_size": 5.7, "mean_absolute_difference_in_changes_between_members_as_percent_of_their_mean_size": 3.4}, "ωB97M-V in C-PCM against ωB97M-V": {"on_each_member's_sign": {"agree": 4, "disagree": 0}, "on_each_pair's_order": {"agree": 3, "disagree": 0, "too_close_to_tell": 3}, "mean_difference": -7.07, "mean_absolute_difference_as_percent_of_the_mean_size": 11.4, "mean_absolute_difference_in_changes_between_members_as_percent_of_their_mean_size": 14.6}}}, {"quantity": "the path's highest free energy above the separate reactants at 25 °C, in kJ/mol", "methods_and_checks": ["Each cluster is a free molecule, whose name gives the bond that breaks after a dash, or as atoms 1 and 2 of its SMILES, and one step's rate isn't a film's etch rate. The functionals' values are def2-TZVPD single points by PySCF 2.15.1, in SMD water unless another continuum is named, on B3LYP-D4's structures, which a learned potential proposed, and with B3LYP-D4's vibrations. Any CCSD(T) is Psi4 1.11's DLPNO, with MP2's correction to the basis limit and ωB97M-V's solvation. The separate reactants are the cluster alone, and the etchant with its waters, each at 1 mol/L but for water, which is pure. Every method's barrier is along the path whose top is the lowest found by ωB97M-V, though it may start from a minimum beside that path, and every method's highest free energy is on that same path, which needn't be the lowest by the other methods. These calculations missed their check against measurements. ωB97M-V's barriers are 13 kJ/mol (17%) off on average for molecules in water, and order 49 of 53 clearly different pairs rightly, but its differences are about as far off as the measured ones are large. Against films' etch rates it's 27 kJ/mol (30%) off for Si, Ge and their compounds, and 44 (54%) too low for metals' oxides. It orders only 24 of 35 clear pairs of films rightly, and wrongly makes nitride faster than silica in dilute HF, and Ge slower than Si in H₂O₂."], "members": [{"member": "Si(OH)₃–OH", "ωB97M-V": 75.6, "PBE0-D3(BJ)": 72.2, "r²SCAN-D4": 61.9, "LC-ωPBE-D3(BJ)": 82.8, "CCSD(T)": 78.6, "ωB97M-V in C-PCM": 66.3}, {"member": "Si(OH)₃–OCH₃", "ωB97M-V": 71.6, "PBE0-D3(BJ)": 68.5, "r²SCAN-D4": 58.3, "LC-ωPBE-D3(BJ)": 78.9, "CCSD(T)": 74.8, "ωB97M-V in C-PCM": 62.9}, {"member": "Si(OH)₃–OC₂H₅", "ωB97M-V": 74.6, "PBE0-D3(BJ)": 72.5, "r²SCAN-D4": 62.4, "LC-ωPBE-D3(BJ)": 82.8, "CCSD(T)": 77.8, "ωB97M-V in C-PCM": 66.4}, {"member": "Si(OH)₃–OC(O)CH₃", "ωB97M-V": 26.3, "PBE0-D3(BJ)": 32.2, "r²SCAN-D4": 21.9, "LC-ωPBE-D3(BJ)": 35.7, "CCSD(T)": 31.0, "ωB97M-V in C-PCM": 23.5}], "agreement": {"margin": 4.0, "all methods": {"on_each_member's_sign": {"agree": 4, "disagree": 0}, "on_each_pair's_order": {"agree": 3, "disagree": 0, "too_close_to_tell": 3}}, "PBE0-D3(BJ) against ωB97M-V": {"on_each_member's_sign": {"agree": 4, "disagree": 0}, "on_each_pair's_order": {"agree": 3, "disagree": 0, "too_close_to_tell": 3}, "mean_difference": -0.675, "mean_absolute_difference_as_percent_of_the_mean_size": 5.8, "mean_absolute_difference_in_changes_between_members_as_percent_of_their_mean_size": 19.2}, "r²SCAN-D4 against ωB97M-V": {"on_each_member's_sign": {"agree": 4, "disagree": 0}, "on_each_pair's_order": {"agree": 3, "disagree": 0, "too_close_to_tell": 3}, "mean_difference": -10.9, "mean_absolute_difference_as_percent_of_the_mean_size": 17.6, "mean_absolute_difference_in_changes_between_members_as_percent_of_their_mean_size": 19.2}, "LC-ωPBE-D3(BJ) against ωB97M-V": {"on_each_member's_sign": {"agree": 4, "disagree": 0}, "on_each_pair's_order": {"agree": 3, "disagree": 0, "too_close_to_tell": 3}, "mean_difference": 8.03, "mean_absolute_difference_as_percent_of_the_mean_size": 12.9, "mean_absolute_difference_in_changes_between_members_as_percent_of_their_mean_size": 5.0}, "CCSD(T) against ωB97M-V": {"on_each_member's_sign": {"agree": 4, "disagree": 0}, "on_each_pair's_order": {"agree": 3, "disagree": 0, "too_close_to_tell": 3}, "mean_difference": 3.53, "mean_absolute_difference_as_percent_of_the_mean_size": 5.7, "mean_absolute_difference_in_changes_between_members_as_percent_of_their_mean_size": 3.4}, "ωB97M-V in C-PCM against ωB97M-V": {"on_each_member's_sign": {"agree": 4, "disagree": 0}, "on_each_pair's_order": {"agree": 3, "disagree": 0, "too_close_to_tell": 3}, "mean_difference": -7.25, "mean_absolute_difference_as_percent_of_the_mean_size": 11.7, "mean_absolute_difference_in_changes_between_members_as_percent_of_their_mean_size": 13.3}}}]}